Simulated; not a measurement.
{"formula": "Ba2Bi2O7", "space_group": "Imma", "property": "band gap", "method": {"name": "HSE06, without phonons or spin–orbit coupling, but for the values that name the coupling", "program": "dft", "known_error": "In our tests on 150 semiconductors to which it gave 1 to 4 eV, HSE06 missed the measured gap by 0.3 eV on average, and was up to about 1 eV too narrow in ionic ones."}, "notes": ["HSE06's band edges were sought on its k-mesh, at points where the ground state's bands lie at or near their edges, and where its own levels pointed to a narrower gap. So a place that symmetry doesn't fix is usually taken from those bands, and is only rough.", "The change that spin–orbit coupling makes to the gap is from HSE06 made self-consistent with it.", "Coordinates of k are in the reciprocal axes of the conventional cell.", "The remaining notes are on the crystal's structure and ground state.", "The ground state's two gaps alone don't show whether spin–orbit coupling has inverted the bands."], "values": {"band_gap_eV": 1.43, "gap_type": "indirect", "valence_top_at": "near k = (0, 0, 0.36)", "conduction_bottom_at": "Γ", "least_direct_gap_eV": 1.69, "least_direct_gap_at": "Γ", "band_gap_with_spin_orbit_eV": 1.46, "least_direct_gap_with_spin_orbit_eV": 1.71}, "structure": {"cell": {"a": 8.012, "b": 11.04, "c": 8.174}, "sites": [["Ba", "4a", 0, 0, 0], ["Ba", "4c", 0.25, 0.25, 0.25], ["Bi", "4b", 0, 0, 0.5], ["Bi", "4d", 0.25, 0.25, 0.75], ["O", "4e", 0, 0.25, 0.8511], ["O", "8h", 0, 0.0916, 0.2851], ["O", "16j", 0.204, 0.1192, 0.5674]], "relaxed_in": "r²SCAN", "starting_structure": "a guess, made by putting other elements into another crystal's structure, and relaxing or resizing it with learned potentials"}, "ground_state": {"method": "r²SCAN", "program": "dft", "energy_above_hull_meV_per_atom": 0, "band_gap_eV": 0.6, "band_gap_with_spin_orbit_eV": 0.63, "magnetic_order": "none"}, "notes_on_the_results": {"notes": ["At their nearest, the two edges' k-points lie 0.27 Å⁻¹ apart."]}, "run_times": {"this_property": ["HSE06 single point with band energies, 3 runs (22 atoms): from 56 s (16 k-points, bands at 2 k-points) to 11 min (48 k-points, bands at 3 k-points) on 16 vCPUs, summing to 14 min.", "HSE06+SOC single point with band energies (22 atoms, 3×3×3 k-mesh, bands at 2 k-points): 7.8 min on 32 vCPUs (AMD EPYC).", "Together these used 7.8 vCPU-hours."]}}